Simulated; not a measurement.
{"formula": "PtI2Cl2", "space_group": "Cmmm", "property": "Bader charges", "method": {"name": "r²SCAN+rVV10, with Bader's analysis of the density", "program": "our DFT code", "known_error": "In our tests on over 100 crystals, our DFT code's and VASP's mean charges of an element differed by 0.01 e in the median, and by about 0.3 e at most, in perchlorates, where our DFT code's match a calculation with all the electrons."}, "notes": ["A Bader charge is not an oxidation state: in a salt it's usually smaller, and in an alloy it also counts how the atoms share the space.", "Our own script averages the atoms' charges, and gives any maximum of the density on a bond between two like atoms of a non-metal or metalloid to those atoms.", "The values leave out spin–orbit coupling."], "caution": "The crystal's structure or ground state is in some doubt; see the notes after the results.", "structure": {"cell": {"a": 8.014, "b": 8.788, "c": 3.946}, "sites": [["Pt", "2a", 0, 0, 0], ["I", "4j", 0, 0.2055, 0.5], ["Cl", "4g", 0.2924, 0, 0]], "relaxed_in": "r²SCAN+rVV10", "starting_structure": "a guess, made by putting other elements into another crystal's structure, and relaxing or resizing it with learned potentials"}, "values": {"mean_charges_e": {"Pt": 0.43, "I": 0.23, "Cl": -0.44}, "mean_basin_volumes_Å3": {"Pt": 17.2, "I": 33.4, "Cl": 27.5}}, "ground_state": {"method": "r²SCAN+rVV10", "program": "our DFT code", "energy_above_hull_meV_per_atom": 0, "magnetic_order": "none"}, "notes_on_the_results": {"notes": ["The remaining notes are on the crystal's structure and ground state.", "In r²SCAN+rVV10, a gap as narrow as this crystal's is often half the real one, or less."]}, "run_times": {"this_property": ["Our DFT code, r²SCAN+rVV10 single point with Bader charges (5 atoms, 300 k-points): 19 s on 4 vCPUs (Intel Xeon)."]}}